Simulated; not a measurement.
{"series": "Diffusion of Ta along the Σ9 (114)[1-10] symmetric tilt boundary of metals", "what_changes": "the host", "about": "These values are gathered from the members' own records, and the series may have further members that aren't given here. A pair of members is compared in the methods that have both. The methods disagree on it if two put it in opposite orders, each by more than any stated margin, and it's otherwise too close to tell if one is within that margin. Signs are counted likewise. A percentage is null where the mean size is within the margin. Agreement between methods doesn't show that they're right.", "quantities": [{"quantity": "activation energy in the easiest direction, in eV", "methods_and_checks": ["r²SCAN forms and saddles in the DFT code, from a learned potential's search, with the other methods as single points on those structures, scaled to their own lattices. They're at 0 K, with one defect in a small periodic cell. Each activation energy counts from the lowest state in its own cell, so a boundary that binds the mover can have a higher one than the crystal and still carry more. H, B, C, N and O were made to travel only as interstitials. This sort missed its lab check, of activation energies in metals. Differences between guests in one metal were off by 0.41 eV, or 148% of their measured size. Differences between metals' self-diffusion were off by 0.50 eV, or 54% of their measured size. Most guests' measurements are of the triple product, which includes segregation, and were compared with the route's top over the guest in the perfect crystal. The median of three of our higher-energy boundaries stood for a polycrystal. Each was taken in its easiest direction, though a real polycrystal needs the harder ones too."], "members": [{"member": "Cu (fcc)", "note": "For Ta as an interstitial, or on a site beside an interstitial Cu atom, at the boundary: in this narrow cell it can travel through its periodic image, by a closed row of displaced atoms or by leaving a part of itself behind, which is no lone defect's route. Such forms, and the hops whose proposed paths do so, were set aside. For Ta as an interstitial, or on a site beside an interstitial Cu atom, at the boundary: the host can rebuild around it into a structure that is 0.13 eV lower in r²SCAN, at the relaxations' settings. That was set aside, so its forms here are only metastable, and a route through rebuilt ones might have a lower top.", "r²SCAN": 1.69, "PBEsol": 1.77, "RPBE": 1.57}, {"member": "Mo (bcc)", "note": "For Ta as an interstitial, or on a site beside an interstitial Mo atom, at the boundary: its highest hop along [1-10] moves 5 atoms at once, by 9.2 Å in all, in a cell only 8.9 Å wide, so its barrier may depend on that width.", "r²SCAN": 3.42, "PBEsol": 3.29, "RPBE": 3.18}, {"member": "Rh (fcc)", "r²SCAN": 2.96, "PBEsol": 3.31, "RPBE": 2.75}, {"member": "W (bcc)", "note": "For Ta as an interstitial, or on a site beside an interstitial W atom, at the boundary: its highest hop along [1-10] moves 4 atoms at once, by 8.2 Å in all, in a cell only 9.0 Å wide, so its barrier may depend on that width.", "r²SCAN": 3.92, "PBEsol": 3.78, "RPBE": 3.76}, {"member": "Ir (fcc)", "r²SCAN": 2.64, "PBEsol": 2.86, "RPBE": 2.43}], "agreement": {"margin": 0.05, "all methods": {"on_each_member's_sign": {"agree": 5, "disagree": 0}, "on_each_pair's_order": {"agree": 9, "disagree": 0, "too_close_to_tell": 1}}, "PBEsol against r²SCAN": {"on_each_member's_sign": {"agree": 5, "disagree": 0}, "on_each_pair's_order": {"agree": 9, "disagree": 0, "too_close_to_tell": 1}, "mean_difference": 0.076, "mean_absolute_difference_as_percent_of_the_mean_size": 6.3, "mean_absolute_difference_in_changes_between_members_as_percent_of_their_mean_size": 25.4}, "RPBE against r²SCAN": {"on_each_member's_sign": {"agree": 5, "disagree": 0}, "on_each_pair's_order": {"agree": 10, "disagree": 0}, "mean_difference": -0.188, "mean_absolute_difference_as_percent_of_the_mean_size": 6.4, "mean_absolute_difference_in_changes_between_members_as_percent_of_their_mean_size": 5.5}}}, {"quantity": "segregation energy of the lowest state, in eV (negative where it's bound)", "methods_and_checks": ["r²SCAN forms and saddles in the DFT code, from a learned potential's search, with the other methods as single points on those structures, scaled to their own lattices. They're at 0 K, with one defect in a small periodic cell. Each activation energy counts from the lowest state in its own cell, so a boundary that binds the mover can have a higher one than the crystal and still carry more. H, B, C, N and O were made to travel only as interstitials. This sort missed its lab check, of activation energies in metals. Differences between guests in one metal were off by 0.41 eV, or 148% of their measured size. Differences between metals' self-diffusion were off by 0.50 eV, or 54% of their measured size. Most guests' measurements are of the triple product, which includes segregation, and were compared with the route's top over the guest in the perfect crystal. The median of three of our higher-energy boundaries stood for a polycrystal. Each was taken in its easiest direction, though a real polycrystal needs the harder ones too."], "members": [{"member": "Cu (fcc)", "note": "For Ta as an interstitial, or on a site beside an interstitial Cu atom, at the boundary: in this narrow cell it can travel through its periodic image, by a closed row of displaced atoms or by leaving a part of itself behind, which is no lone defect's route. Such forms, and the hops whose proposed paths do so, were set aside. For Ta as an interstitial, or on a site beside an interstitial Cu atom, at the boundary: the host can rebuild around it into a structure that is 0.13 eV lower in r²SCAN, at the relaxations' settings. That was set aside, so its forms here are only metastable, and a route through rebuilt ones might have a lower top.", "r²SCAN": -0.6, "PBEsol": -0.6, "RPBE": -0.45}, {"member": "Mo (bcc)", "note": "For Ta as an interstitial, or on a site beside an interstitial Mo atom, at the boundary: its highest hop along [1-10] moves 5 atoms at once, by 9.2 Å in all, in a cell only 8.9 Å wide, so its barrier may depend on that width.", "r²SCAN": -0.4, "PBEsol": -0.41, "RPBE": -0.39}, {"member": "Rh (fcc)", "r²SCAN": -0.41, "PBEsol": -0.48, "RPBE": -0.36}, {"member": "W (bcc)", "note": "For Ta as an interstitial, or on a site beside an interstitial W atom, at the boundary: its highest hop along [1-10] moves 4 atoms at once, by 8.2 Å in all, in a cell only 9.0 Å wide, so its barrier may depend on that width.", "r²SCAN": -0.67, "PBEsol": -0.62, "RPBE": -0.62}, {"member": "Ir (fcc)", "r²SCAN": -0.58, "PBEsol": -0.67, "RPBE": -0.55}], "agreement": {"margin": 0.05, "all methods": {"on_each_member's_sign": {"agree": 5, "disagree": 0}, "on_each_pair's_order": {"agree": 6, "disagree": 0, "too_close_to_tell": 4}}, "PBEsol against r²SCAN": {"on_each_member's_sign": {"agree": 5, "disagree": 0}, "on_each_pair's_order": {"agree": 6, "disagree": 0, "too_close_to_tell": 4}, "mean_difference": -0.024, "mean_absolute_difference_as_percent_of_the_mean_size": 8.3, "mean_absolute_difference_in_changes_between_members_as_percent_of_their_mean_size": 47.9}, "RPBE against r²SCAN": {"on_each_member's_sign": {"agree": 5, "disagree": 0}, "on_each_pair's_order": {"agree": 8, "disagree": 0, "too_close_to_tell": 2}, "mean_difference": 0.058, "mean_absolute_difference_as_percent_of_the_mean_size": 10.9, "mean_absolute_difference_in_changes_between_members_as_percent_of_their_mean_size": 41.1}}}, {"quantity": "activation energy in the easiest direction less the perfect crystal's, in eV", "methods_and_checks": ["r²SCAN forms and saddles in the DFT code, from a learned potential's search, with the other methods as single points on those structures, scaled to their own lattices. They're at 0 K, with one defect in a small periodic cell. Each activation energy counts from the lowest state in its own cell, so a boundary that binds the mover can have a higher one than the crystal and still carry more. H, B, C, N and O were made to travel only as interstitials. This sort missed its lab check, of activation energies in metals. Differences between guests in one metal were off by 0.41 eV, or 148% of their measured size. Differences between metals' self-diffusion were off by 0.50 eV, or 54% of their measured size. Most guests' measurements are of the triple product, which includes segregation, and were compared with the route's top over the guest in the perfect crystal. The median of three of our higher-energy boundaries stood for a polycrystal. Each was taken in its easiest direction, though a real polycrystal needs the harder ones too."], "members": [{"member": "Cu (fcc)", "note": "For Ta as an interstitial, or on a site beside an interstitial Cu atom, at the boundary: in this narrow cell it can travel through its periodic image, by a closed row of displaced atoms or by leaving a part of itself behind, which is no lone defect's route. Such forms, and the hops whose proposed paths do so, were set aside. For Ta as an interstitial, or on a site beside an interstitial Cu atom, at the boundary: the host can rebuild around it into a structure that is 0.13 eV lower in r²SCAN, at the relaxations' settings. That was set aside, so its forms here are only metastable, and a route through rebuilt ones might have a lower top.", "r²SCAN": -0.2, "PBEsol": -0.2, "RPBE": -0.19}, {"member": "Mo (bcc)", "note": "For Ta as an interstitial, or on a site beside an interstitial Mo atom, at the boundary: its highest hop along [1-10] moves 5 atoms at once, by 9.2 Å in all, in a cell only 8.9 Å wide, so its barrier may depend on that width.", "r²SCAN": -1.07, "PBEsol": -1.01, "RPBE": -0.83}, {"member": "Rh (fcc)", "r²SCAN": -0.75, "PBEsol": -0.75, "RPBE": -0.7}, {"member": "W (bcc)", "note": "For Ta as an interstitial, or on a site beside an interstitial W atom, at the boundary: its highest hop along [1-10] moves 4 atoms at once, by 8.2 Å in all, in a cell only 9.0 Å wide, so its barrier may depend on that width.", "r²SCAN": -1.56, "PBEsol": -1.4, "RPBE": -1.12}, {"member": "Ir (fcc)", "r²SCAN": -1.73, "PBEsol": -1.87, "RPBE": -1.68}], "agreement": {"margin": 0.05, "all methods": {"on_each_member's_sign": {"agree": 5, "disagree": 0}, "on_each_pair's_order": {"agree": 10, "disagree": 0}}, "PBEsol against r²SCAN": {"on_each_member's_sign": {"agree": 5, "disagree": 0}, "on_each_pair's_order": {"agree": 10, "disagree": 0}, "mean_difference": 0.016, "mean_absolute_difference_as_percent_of_the_mean_size": 6.8, "mean_absolute_difference_in_changes_between_members_as_percent_of_their_mean_size": 17.1}, "RPBE against r²SCAN": {"on_each_member's_sign": {"agree": 5, "disagree": 0}, "on_each_pair's_order": {"agree": 10, "disagree": 0}, "mean_difference": 0.158, "mean_absolute_difference_as_percent_of_the_mean_size": 14.9, "mean_absolute_difference_in_changes_between_members_as_percent_of_their_mean_size": 27.1}}}, {"quantity": "activation energy of that mover's dilute flux in the easiest direction less the perfect crystal's, in eV (with the segregation energy counted)", "methods_and_checks": ["r²SCAN forms and saddles in the DFT code, from a learned potential's search, with the other methods as single points on those structures, scaled to their own lattices. They're at 0 K, with one defect in a small periodic cell. Each activation energy counts from the lowest state in its own cell, so a boundary that binds the mover can have a higher one than the crystal and still carry more. H, B, C, N and O were made to travel only as interstitials. This sort missed its lab check, of activation energies in metals. Differences between guests in one metal were off by 0.41 eV, or 148% of their measured size. Differences between metals' self-diffusion were off by 0.50 eV, or 54% of their measured size. Most guests' measurements are of the triple product, which includes segregation, and were compared with the route's top over the guest in the perfect crystal. The median of three of our higher-energy boundaries stood for a polycrystal. Each was taken in its easiest direction, though a real polycrystal needs the harder ones too."], "members": [{"member": "Cu (fcc)", "note": "For Ta as an interstitial, or on a site beside an interstitial Cu atom, at the boundary: in this narrow cell it can travel through its periodic image, by a closed row of displaced atoms or by leaving a part of itself behind, which is no lone defect's route. Such forms, and the hops whose proposed paths do so, were set aside. For Ta as an interstitial, or on a site beside an interstitial Cu atom, at the boundary: the host can rebuild around it into a structure that is 0.13 eV lower in r²SCAN, at the relaxations' settings. That was set aside, so its forms here are only metastable, and a route through rebuilt ones might have a lower top.", "r²SCAN": -0.8, "PBEsol": -0.8, "RPBE": -0.64}, {"member": "Mo (bcc)", "note": "For Ta as an interstitial, or on a site beside an interstitial Mo atom, at the boundary: its highest hop along [1-10] moves 5 atoms at once, by 9.2 Å in all, in a cell only 8.9 Å wide, so its barrier may depend on that width.", "r²SCAN": -1.47, "PBEsol": -1.42, "RPBE": -1.22}, {"member": "Rh (fcc)", "r²SCAN": -1.16, "PBEsol": -1.23, "RPBE": -1.06}, {"member": "W (bcc)", "note": "For Ta as an interstitial, or on a site beside an interstitial W atom, at the boundary: its highest hop along [1-10] moves 4 atoms at once, by 8.2 Å in all, in a cell only 9.0 Å wide, so its barrier may depend on that width.", "r²SCAN": -2.23, "PBEsol": -2.02, "RPBE": -1.74}, {"member": "Ir (fcc)", "r²SCAN": -2.31, "PBEsol": -2.55, "RPBE": -2.24}], "agreement": {"margin": 0.05, "all methods": {"on_each_member's_sign": {"agree": 5, "disagree": 0}, "on_each_pair's_order": {"agree": 10, "disagree": 0}}, "PBEsol against r²SCAN": {"on_each_member's_sign": {"agree": 5, "disagree": 0}, "on_each_pair's_order": {"agree": 10, "disagree": 0}, "mean_difference": -0.01, "mean_absolute_difference_as_percent_of_the_mean_size": 7.2, "mean_absolute_difference_in_changes_between_members_as_percent_of_their_mean_size": 24.9}, "RPBE against r²SCAN": {"on_each_member's_sign": {"agree": 5, "disagree": 0}, "on_each_pair's_order": {"agree": 10, "disagree": 0}, "mean_difference": 0.214, "mean_absolute_difference_as_percent_of_the_mean_size": 13.4, "mean_absolute_difference_in_changes_between_members_as_percent_of_their_mean_size": 24.2}}}]}